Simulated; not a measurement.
{"material": "P4₂/nmc ZrO₂(001) on Cmc2₁ Si₂N₂O(110)", "family": "junctions of semiconductors and insulators", "design": {"substrate": "Si2N2O", "film": "ZrO2 P4_2/nmc", "fit": 1}, "method": "One abrupt interface between two stoichiometric slabs in vacuum, at 0 K, with the film strained to the substrate. Indices are on the axes of each space group's standard setting. Each crystal was relaxed beforehand in r²SCAN+rVV10 in VASP. The learned potential PET-MAD ranked its faces and endings, and with D3 chose the arrangement, and but for magnetic metals and some other magnets set the film's thinning and inner displacements and each slab's far face, which DFT holds as they are. r²SCAN+rVV10 in our DFT code (PAW, 480 eV, dipole correction) relaxed up to 6 Å on each side of the interface, and the same atoms of each slab alone, for up to three pairs of endings. The values are those of the pair with the highest work of separation less the cost of its two cuts, which is the potential's less what the bare slabs gain in DFT. Band edges are those of the unstrained bulk crystals in HSE06, plus any spin–orbit shift from r²SCAN in VASP, lined up by the atoms' potentials in each slab's middle, and followed to the interface along any field there.", "check_against_measurements": {"summary": "The valence offsets were compared with published measurements on 103 pairs, whatever face was measured, and the conduction offsets on 40, many of them derived from measured gaps. They were 0.91 and 0.93 eV off (root mean square). Half of the valence offsets were within 0.38 eV, but 19 missed by over 1 eV, and the worst by 3.9 eV. Sorted afterwards, those with a face that is said to be made neutral by a partly filled plane, or with a warning of a field, did no better than predicting no change, and those with a gap of over 6 eV were about 1.2 eV off. The work and the dipole are unchecked. About a fifth of the library was added after this comparison: most of its magnets, ordered alloys and semimetals, every crystal of over 24 atoms, and those with Pr, Nd or a noble gas.", "properties": {"valence offset": {"bar": "missed, with a mean error in a change of 0.92 eV, against a bar of 0.35 and 1.76 for predicting no change", "least_change_taken_as_resolved": "0.95 eV"}, "conduction offset": {"bar": "missed, with a mean error in a change of 0.70 eV, against a bar of 0.35 and 1.42 for predicting no change", "least_change_taken_as_resolved": "0.95 eV"}}}, "warnings": ["Nothing tests how far the two crystals would react in time, or whether this interface could be grown. Other faces, endings or oxygen contents can give very different values."], "substrate": {"formula": "Si2N2O", "space_group": "Cmc2_1", "lattice_lengths_A": [8.874, 5.489, 4.849], "face": "(110)", "cells_in_the_ending": 1, "outer_planes_before_relaxing": "SiN, O at 0.6 Å, N at 1.2 Å, Si₂ at 1.6 Å", "on_the_relaxed_bare_face": "each element's outermost atom lies at a depth of 0.0 Å for N, 0.4 Å for Si and 0.5 Å for O", "hse06_gap_eV": 6.65, "r2scan_rvv10_gap_without_spin_orbit_coupling_eV": 5.54, "spin_orbit_coupling_included": false, "bare_ionisation_energy_eV": 7.83, "bare_electron_affinity_eV": 1.18}, "film": {"formula": "ZrO2", "space_group": "P4_2/nmc", "lattice_lengths_A": [3.596, 3.596, 5.201], "face": "(001)", "cells_in_the_ending": 1, "outer_planes_before_relaxing": "O, Zr at 1.0 Å, O at 2.1 Å, O at 2.6 Å", "on_the_relaxed_bare_face": "each element's outermost atom lies at a depth of 0.0 Å for O and 1.0 Å for Zr", "note": "The lattice lengths are the unstrained crystal's, and the bare levels the strained film's.", "hse06_gap_eV": 5.69, "r2scan_rvv10_gap_without_spin_orbit_coupling_eV": 4.58, "spin_orbit_coupling_included": true, "bare_ionisation_energy_eV": 8.87, "bare_electron_affinity_eV": 3.18}, "fit": "2 cells of ZrO₂(001) on 1 of Si₂N₂O(110), with [1-10] along [001], in 25.3 Å² and 82 atoms; the film is strained by +2.6% and −4.7% in the plane and +1.2% along its normal", "values": {"valence_offset_eV": -1.49, "conduction_offset_eV": -2.45, "work_of_separation_J_per_m2": 2.65, "shortest_distance_across_A": 1.66, "interface_dipole_eV": -0.45, "alignment": "staggered (type II), with the lower conduction edge in ZrO₂ and the higher valence edge in Si₂N₂O"}, "standard_errors": {}, "definitions": {"valence_offset_eV": "The film's valence edge less the substrate's.", "conduction_offset_eV": "The film's conduction edge less the substrate's.", "work_of_separation_J_per_m2": "The energy to part the interface into two relaxed slabs, with the film still strained.", "shortest_distance_across_A": "The shortest distance between an atom of the substrate and one of the film.", "interface_dipole_eV": "How far joining raises the film's levels against the substrate's, from where a common vacuum level puts them."}, "search": ["the learned potential PET-MAD, with D3's dispersion, relaxed 32 placings, and has a work of separation of 2.70 J/m² for this one", "Si₂N₂O ends, before relaxing and in one cell of its face, in SiN, O at 0.6 Å, N at 1.2 Å, Si₂ at 1.6 Å", "ZrO₂ ends, before relaxing and in one cell of its face, in O, Zr at 1.0 Å, O at 2.1 Å, O at 2.6 Å"], "other_endings": [], "bonding": "shortest distance across 1.66 Å (O–Si, the film's atom first); contacts within 1.17 times their covalent radii and 0.7 Å of both atoms' shortest: O–Si 4.0 per nm² at 1.66 Å, Zr–N 4.0 per nm² at 2.17 Å", "structure": {"cell_A": [[4.849, 0.0, 0.0], [0.0, 5.217, 0.0], [0.0, 0.0, 50.4]], "symbols": "N Si O N Si Si N O Si N N Si O N Si Si N O Si N N Si O N Si Si N O Si N N Si O N Si Si N O Si N O Zr O O Zr O O Zr O O Zr O O Zr O O Zr O O Zr O O Zr O O Zr O O Zr O O Zr O O Zr O O Zr O O Zr O", "substrate_atoms": 40, "positions_from_the_learned_potential_A": [[0.73, 2.26, 6.99], [2.23, 2.62, 7.4], [2.81, 4.1, 7.51], [3.18, 1.46, 8.15], [0.03, 1.68, 8.39], [2.43, 0.01, 8.67], [0.75, 0.19, 8.95], [0.22, 2.77, 9.62], [4.85, 4.31, 10.07], [3.17, 4.71, 10.13], [0.75, 4.51, 11.61], [2.42, 4.88, 11.67], [2.68, 1.17, 12.2], [3.17, 3.77, 12.77], [4.85, 4.01, 13.08], [2.42, 2.33, 13.32], [0.75, 2.56, 13.64], [0.25, 5.16, 14.2], [4.85, 1.45, 14.73], [3.17, 1.84, 14.8], [0.75, 1.61, 16.27], [2.42, 1.99, 16.34], [2.68, 3.5, 16.87], [3.17, 0.89, 17.43], [4.85, 1.12, 17.75], [2.42, 4.66, 17.99], [0.75, 4.89, 18.3], [0.25, 2.27, 18.86], [4.85, 3.78, 19.4], [3.18, 4.17, 19.46], [0.76, 3.92, 20.93], [2.43, 4.3, 21.01], [2.7, 0.58, 21.57], [3.18, 3.17, 22.07], [0.0, 3.38, 22.39], [2.45, 1.74, 22.7], [0.76, 1.93, 22.92], [0.27, 4.5, 23.53], [4.8, 0.82, 23.96], [3.21, 1.32, 24.15], [4.72, 3.72, 43.41], [1.08, 5.03, 42.45], [2.29, 3.73, 41.51], [4.72, 3.72, 40.76], [1.06, 2.41, 39.79], [2.29, 3.7, 38.78], [4.72, 3.7, 38.15], [1.07, 5.01, 37.14], [2.28, 3.71, 36.11], [4.71, 3.71, 35.55], [1.07, 2.4, 34.51], [2.29, 3.7, 33.48], [4.71, 3.7, 32.91], [1.07, 5.01, 31.88], [2.38, 3.83, 30.92], [4.72, 3.53, 30.16], [0.96, 2.21, 29.08], [2.29, 3.6, 28.29], [0.0, 3.11, 27.25], [1.23, 4.66, 26.75], [2.48, 3.71, 25.57], [2.29, 1.11, 43.41], [3.5, 2.42, 42.45], [4.72, 1.12, 41.51], [2.29, 1.11, 40.76], [3.49, 5.02, 39.79], [4.71, 1.09, 38.78], [2.29, 1.09, 38.15], [3.49, 2.4, 37.14], [4.71, 1.1, 36.11], [2.28, 1.1, 35.55], [3.49, 5.01, 34.51], [4.71, 1.09, 33.48], [2.29, 1.09, 32.91], [3.49, 2.4, 31.88], [4.63, 0.99, 30.83], [2.25, 1.18, 30.25], [3.41, 4.96, 29.35], [0.08, 0.54, 28.27], [2.47, 0.95, 27.52], [3.43, 2.12, 26.18], [0.41, 0.94, 25.54]], "relaxed_positions_A": [[0.73, 2.26, 6.99], [2.23, 2.62, 7.4], [2.81, 4.1, 7.51], [3.18, 1.46, 8.15], [0.03, 1.68, 8.39], [2.43, 0.01, 8.67], [0.75, 0.19, 8.95], [0.22, 2.77, 9.62], [4.85, 4.31, 10.07], [3.17, 4.71, 10.13], [0.75, 4.51, 11.61], [2.42, 4.88, 11.67], [2.68, 1.17, 12.2], [3.17, 3.77, 12.77], [4.85, 4.01, 13.08], [2.42, 2.33, 13.32], [0.75, 2.56, 13.64], [0.25, 5.16, 14.2], [4.85, 1.45, 14.73], [3.17, 1.84, 14.8], [0.75, 1.61, 16.27], [2.42, 1.99, 16.34], [2.68, 3.5, 16.87], [3.17, 0.89, 17.43], [4.85, 1.12, 17.75], [2.42, 4.66, 17.99], [0.75, 4.89, 18.3], [0.25, 2.27, 18.86], [4.85, 3.78, 19.4], [3.17, 4.17, 19.46], [0.75, 3.93, 20.94], [2.43, 4.3, 21.01], [2.71, 0.58, 21.58], [3.17, 3.18, 22.08], [-0.0, 3.38, 22.39], [2.44, 1.74, 22.7], [0.75, 1.93, 22.92], [0.27, 4.49, 23.56], [4.79, 0.81, 23.95], [3.2, 1.31, 24.16], [4.73, 3.72, 43.39], [1.09, 5.03, 42.43], [2.31, 3.73, 41.49], [4.73, 3.72, 40.75], [1.08, 2.41, 39.77], [2.31, 3.7, 38.76], [4.73, 3.7, 38.13], [1.09, 5.01, 37.12], [2.3, 3.71, 36.09], [4.72, 3.71, 35.53], [1.09, 2.4, 34.49], [2.3, 3.7, 33.46], [4.73, 3.7, 32.89], [1.09, 5.01, 31.86], [2.37, 3.81, 30.9], [4.72, 3.52, 30.15], [0.98, 2.2, 29.05], [2.29, 3.61, 28.28], [0.0, 3.12, 27.24], [1.23, 4.67, 26.73], [2.49, 3.72, 25.57], [2.31, 1.11, 43.39], [3.52, 2.42, 42.43], [4.73, 1.12, 41.49], [2.31, 1.11, 40.75], [3.51, 5.01, 39.77], [4.73, 1.09, 38.76], [2.31, 1.09, 38.13], [3.51, 2.4, 37.12], [4.72, 1.1, 36.09], [2.3, 1.1, 35.53], [3.51, 5.01, 34.49], [4.73, 1.09, 33.46], [2.3, 1.09, 32.89], [3.51, 2.4, 31.86], [4.63, 0.97, 30.82], [2.25, 1.15, 30.24], [3.42, 4.95, 29.33], [0.09, 0.54, 28.26], [2.47, 0.95, 27.52], [3.43, 2.12, 26.16], [0.41, 0.95, 25.54]], "largest_force_eV_per_A": 0.055}, "run_times": ["structure search with the learned potential PET-MAD and D3 (82 atoms): 229 s on 16 vCPUs (AMD EPYC).", "r²SCAN+rVV10 potentials and edges of a bulk crystal in our DFT code, 2 runs (6 to 10 atoms): 4 to 12 s each on 16 vCPUs (AMD EPYC).", "HSE06 band edges of a bulk crystal in our DFT code, 2 runs (6 to 10 atoms): 6 to 7 s each on 16 vCPUs (AMD EPYC).", "r²SCAN+rVV10 relaxation of a slab in our DFT code, 3 runs (40 to 82 atoms): 27 to 213 s each on 16 vCPUs (AMD EPYC).", "r²SCAN+rVV10 single point of a slab in our DFT code, 3 runs (40 to 82 atoms): 15 to 52 s each on 16 vCPUs (AMD EPYC, Intel Xeon)."]}